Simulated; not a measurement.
{"series": "Paramagnetic S on a site of a group-IV crystal, at the charge -1, with S = 1/2", "what_changes": "the host or the site, and with them perhaps the atom that holds the spin", "about": "These values are gathered from the members' own records, and the series may have further members that aren't given here. A pair of members is compared in the methods that have both. The methods disagree on it if two put it in opposite orders, each by more than any stated margin, and it's otherwise too close to tell if one is within that margin. Signs are counted likewise. A percentage is null where the mean size is within the margin. Agreement between methods doesn't show that they're right.", "quantities": [{"quantity": "the isotropic hyperfine coupling of ³³S, in MHz", "methods_and_checks": ["These are calculated by DFT in VASP, in HSE06, a dielectric-dependent PBE0, r²SCAN and PBEsol, all at HSE06's static structure, with no spin–orbit coupling. Even in the hybrids, a small isotropic part can be off by tens of per cent or more for that reason, as each record's tests on radicals show. Each cell has one k-point. For the same spin density a coupling goes as 1/S. Against measured couplings, HSE06's median error in size was 7% for nuclei other than transition-metal guests' own, which passed our check, and 39% for those, which missed it: d³ and d⁵ ions were too small, and the d⁷ and d⁸ ions of Co, Ni and Cu too large."], "members": [{"member": "S_C(-1) in diamond", "note": "its spin is spread widely", "HSE06": 20.4}, {"member": "S_Si(-1) in 4H-SiC", "note": "on the quasi-cubic site of Si"}]}, {"quantity": "the net spin in the space that is nearer to the guest than to any other atom, in electrons", "methods_and_checks": ["These are calculated by DFT in VASP, in HSE06, a dielectric-dependent PBE0, r²SCAN and PBEsol, all at HSE06's static structure, with no spin–orbit coupling. Even in the hybrids, a small isotropic part can be off by tens of per cent or more for that reason, as each record's tests on radicals show. Each cell has one k-point. For the same spin density a coupling goes as 1/S. Against measured couplings, HSE06's median error in size was 7% for nuclei other than transition-metal guests' own, which passed our check, and 39% for those, which missed it: d³ and d⁵ ions were too small, and the d⁷ and d⁸ ions of Co, Ni and Cu too large."], "members": [{"member": "S_C(-1) in diamond", "note": "its spin is spread widely", "HSE06": 0.267}, {"member": "S_Si(-1) in 4H-SiC", "note": "on the quasi-cubic site of Si", "HSE06": 0.139, "DD-PBE0": 0.142, "r²SCAN": 0.142, "PBEsol": 0.148}]}]}